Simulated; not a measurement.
{"series": "Zn clusters on θ-TaN(0001), with a full layer of NH in the places of the next N", "what_changes": "the number of atoms", "about": "These values are gathered from the members' own records, and the series may have further members that aren't given here. A pair of members is compared in the methods that have both. The methods disagree on it if two put it in opposite orders, each by more than any stated margin, and it's otherwise too close to tell if one is within that margin. Signs are counted likewise. A percentage is null where the mean size is within the margin. Agreement between methods doesn't show that they're right.", "quantities": [{"quantity": "binding of the last atom, against a lone adatom, in eV", "methods_and_checks": ["Slab DFT in our DFT code, on the lowest flat and heaped clusters that a search with learned potentials and DFT found. Each semilocal method relaxed those, and any hybrid's or VASP's values are single points. A positive binding is a gain. One that breaks or much stretches a bond of the slab counts as reacted, and is used only where no other was found, or where most clusters react. A cluster is heaped if an atom sits on top of others, or stands over 1.2 Å above one and clearly further from the slab, so an upright one counts. Any other is called flat, and can be tilted, puckered or even three-dimensional. Either may be a saddle. This method missed our own marks against measurements. In r²SCAN+rVV10, dimers' binding on metals had a median error of 47% (0.09 eV; always guessing the measured median gives 34%), too strong in 6 of 14, with the right sign in 10 of 11 changes over 0.1 eV. Lone atoms' binding, nearly all on metals, had a median error of 26% (0.53 eV; always guessing the measured median gives 15%), too strong in 21 of 26, with the right sign in 48 of 62 changes over 0.1 eV. Whether the flat cluster of six is the lower gave the observed wetting in 50 of 59 pairs, and wrongly said 'wets' in 9 and 'does not wet' in 0, while guessing that metals alone are wetted gets 50. No nitride, silica or passivated face was among these. The search can miss a form's lowest cluster, and the slab, its mesh or a sheet's cell can be too small. A search of twice the effort from another seed, on 25 random pairs whose surface mostly stays intact, ended over 0.1 eV lower for 8 of 129 structures and as much higher for 1 (by at most 1.2 eV, or 11% of that one's binding against free atoms). It found 6 forms that the first hadn't, and missed 3. With a denser mesh (and a metal one layer thicker) or a wider sheet, the binding per atom of 12 clusters of four against free atoms moved by at most 0.09 eV (2%). Heaped less flat moved by at most 0.11 eV (10% of its mean size), but for one case whose new search missed the lowest heap, by 2.0 eV."], "members": [{"member": "2 atoms", "note": "Its own record lists doubts.", "PBEsol": 0.16}, {"member": "3 atoms", "note": "Its own record lists doubts.", "PBEsol": 0.49}, {"member": "5 atoms", "note": "Its own record lists doubts.", "PBEsol": 0.7, "r²SCAN+rVV10": 0.63, "RPBE": -0.17}, {"member": "6 atoms", "note": "Its own record lists doubts.", "PBEsol": 1.08, "r²SCAN+rVV10": 1.29, "RPBE": 0.11}]}, {"quantity": "energy per atom over the bulk metal, in eV", "methods_and_checks": ["Slab DFT in our DFT code, on the lowest flat and heaped clusters that a search with learned potentials and DFT found. Each semilocal method relaxed those, and any hybrid's or VASP's values are single points. A positive binding is a gain. One that breaks or much stretches a bond of the slab counts as reacted, and is used only where no other was found, or where most clusters react. A cluster is heaped if an atom sits on top of others, or stands over 1.2 Å above one and clearly further from the slab, so an upright one counts. Any other is called flat, and can be tilted, puckered or even three-dimensional. Either may be a saddle. This method missed our own marks against measurements. In r²SCAN+rVV10, dimers' binding on metals had a median error of 47% (0.09 eV; always guessing the measured median gives 34%), too strong in 6 of 14, with the right sign in 10 of 11 changes over 0.1 eV. Lone atoms' binding, nearly all on metals, had a median error of 26% (0.53 eV; always guessing the measured median gives 15%), too strong in 21 of 26, with the right sign in 48 of 62 changes over 0.1 eV. Whether the flat cluster of six is the lower gave the observed wetting in 50 of 59 pairs, and wrongly said 'wets' in 9 and 'does not wet' in 0, while guessing that metals alone are wetted gets 50. No nitride, silica or passivated face was among these. The search can miss a form's lowest cluster, and the slab, its mesh or a sheet's cell can be too small. A search of twice the effort from another seed, on 25 random pairs whose surface mostly stays intact, ended over 0.1 eV lower for 8 of 129 structures and as much higher for 1 (by at most 1.2 eV, or 11% of that one's binding against free atoms). It found 6 forms that the first hadn't, and missed 3. With a denser mesh (and a metal one layer thicker) or a wider sheet, the binding per atom of 12 clusters of four against free atoms moved by at most 0.09 eV (2%). Heaped less flat moved by at most 0.11 eV (10% of its mean size), but for one case whose new search missed the lowest heap, by 2.0 eV."], "members": [{"member": "2 atoms", "note": "Its own record lists doubts.", "PBEsol": 1.38, "r²SCAN+rVV10": 1.41}, {"member": "3 atoms", "note": "Its own record lists doubts.", "PBEsol": 1.24, "r²SCAN+rVV10": 1.28, "RPBE": 0.7}, {"member": "4 atoms", "note": "Its own record lists doubts.", "PBEsol": 1.06, "r²SCAN+rVV10": 1.06, "RPBE": 0.62}, {"member": "5 atoms", "note": "Its own record lists doubts.", "PBEsol": 1.0, "r²SCAN+rVV10": 1.02, "RPBE": 0.68}, {"member": "6 atoms", "note": "Its own record lists doubts.", "PBEsol": 0.9, "r²SCAN+rVV10": 0.88, "RPBE": 0.67}], "agreement": {"margin": 0.04, "all methods": {"on_each_member's_sign": {"agree": 5, "disagree": 0}, "on_each_pair's_order": {"agree": 5, "disagree": 2, "too_close_to_tell": 3}}, "r²SCAN+rVV10 against PBEsol": {"on_each_member's_sign": {"agree": 5, "disagree": 0}, "on_each_pair's_order": {"agree": 9, "disagree": 0, "too_close_to_tell": 1}, "mean_difference": 0.014, "mean_absolute_difference_as_percent_of_the_mean_size": 2.0, "mean_absolute_difference_in_changes_between_members_as_percent_of_their_mean_size": 12.5}, "RPBE against PBEsol": {"on_each_member's_sign": {"agree": 4, "disagree": 0}, "on_each_pair's_order": {"agree": 1, "disagree": 2, "too_close_to_tell": 3}, "mean_difference": -0.383, "mean_absolute_difference_as_percent_of_the_mean_size": 36.4, "mean_absolute_difference_in_changes_between_members_as_percent_of_their_mean_size": 97.2}}}, {"quantity": "heaped less flat, for the whole cluster (positive if flat is lower), in eV", "methods_and_checks": ["Slab DFT in our DFT code, on the lowest flat and heaped clusters that a search with learned potentials and DFT found. Each semilocal method relaxed those, and any hybrid's or VASP's values are single points. A positive binding is a gain. One that breaks or much stretches a bond of the slab counts as reacted, and is used only where no other was found, or where most clusters react. A cluster is heaped if an atom sits on top of others, or stands over 1.2 Å above one and clearly further from the slab, so an upright one counts. Any other is called flat, and can be tilted, puckered or even three-dimensional. Either may be a saddle. This method missed our own marks against measurements. In r²SCAN+rVV10, dimers' binding on metals had a median error of 47% (0.09 eV; always guessing the measured median gives 34%), too strong in 6 of 14, with the right sign in 10 of 11 changes over 0.1 eV. Lone atoms' binding, nearly all on metals, had a median error of 26% (0.53 eV; always guessing the measured median gives 15%), too strong in 21 of 26, with the right sign in 48 of 62 changes over 0.1 eV. Whether the flat cluster of six is the lower gave the observed wetting in 50 of 59 pairs, and wrongly said 'wets' in 9 and 'does not wet' in 0, while guessing that metals alone are wetted gets 50. No nitride, silica or passivated face was among these. The search can miss a form's lowest cluster, and the slab, its mesh or a sheet's cell can be too small. A search of twice the effort from another seed, on 25 random pairs whose surface mostly stays intact, ended over 0.1 eV lower for 8 of 129 structures and as much higher for 1 (by at most 1.2 eV, or 11% of that one's binding against free atoms). It found 6 forms that the first hadn't, and missed 3. With a denser mesh (and a metal one layer thicker) or a wider sheet, the binding per atom of 12 clusters of four against free atoms moved by at most 0.09 eV (2%). Heaped less flat moved by at most 0.11 eV (10% of its mean size), but for one case whose new search missed the lowest heap, by 2.0 eV."], "members": [{"member": "3 atoms", "note": "Its own record lists doubts.", "PBEsol": 0.2}, {"member": "4 atoms", "note": "Its own record lists doubts.", "PBEsol": -0.64, "r²SCAN+rVV10": -0.82}, {"member": "5 atoms", "note": "Its own record lists doubts.", "PBEsol": -0.88, "r²SCAN+rVV10": -0.98, "RPBE": 0.13}, {"member": "6 atoms", "note": "Its own record lists doubts.", "PBEsol": -1.36, "r²SCAN+rVV10": -1.61, "RPBE": 0.13}], "agreement": {"margin": 0.05, "all methods": {"on_each_member's_sign": {"agree": 1, "disagree": 2}, "on_each_pair's_order": {"agree": 2, "disagree": 0, "too_close_to_tell": 1}}, "r²SCAN+rVV10 against PBEsol": {"on_each_member's_sign": {"agree": 3, "disagree": 0}, "on_each_pair's_order": {"agree": 3, "disagree": 0}, "mean_difference": -0.177, "mean_absolute_difference_as_percent_of_the_mean_size": 18.4, "mean_absolute_difference_in_changes_between_members_as_percent_of_their_mean_size": 20.8}, "RPBE against PBEsol": {"on_each_member's_sign": {"agree": 0, "disagree": 2}, "on_each_pair's_order": {"agree": 0, "disagree": 0, "too_close_to_tell": 1}, "mean_difference": 1.25, "mean_absolute_difference_as_percent_of_the_mean_size": 111.6, "mean_absolute_difference_in_changes_between_members_as_percent_of_their_mean_size": 100.0}}}]}